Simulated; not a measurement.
{"property": "nucleation of a metal on a surface: a small cluster, flat against heaped", "metal": "Cu", "atoms": 2, "substrate": "bare cubic TaN(100), distorted", "series": ["Cu clusters on bare cubic TaN(100), distorted, by the number of atoms", "Clusters of 2 atoms on bare cubic TaN(100), distorted, by the metal", "Clusters of 2 Cu atoms, by the substrate"], "slab": "The slab was cut from the bulk crystal, with 3 atomic layers. The lowest is held at the bulk's places. Its cell has 96 atoms. Real cubic TaN has vacancies. This perfect, thin slab distorts, which in r²SCAN+rVV10 lifts one top N in four and lowers the energy by about 0.17 eV for each top Ta. That pattern is this cell's, not a measured one, and another functional or an adsorbate can change it. ", "method": "Plane-wave PAW DFT, with a dipole correction, a 3×3 k-mesh and 0.15 eV of Gaussian smearing, from which the energies are extrapolated to none. PBEsol (cutoff 510 eV) chose the structures. r²SCAN+rVV10 (510 eV) and RPBE (510 eV) relaxed those again wherever they give a value, with no wider search. All are on r²SCAN+rVV10's lattice. In the DFT code each final energy had a search for lower electronic states with collinear spins, which doesn't try every magnetic order. There is no spin–orbit, zero-point or thermal term, and no vibrations were calculated. The free atom is in each method's lowest state, which needn't be the real atom's.", "search": "The learned potentials PET-MAD-S v1.6.0 and PET-OMat-S v1.0.0 (with D3) and a third one relaxed 350 random, grown and altered starts, and any that split or came within 4.3 Å of its periodic image was dropped. PBEsol at 450 eV on a 2×2 k-mesh shifted off Γ began to relax 14 of their low structures, and went on with 8, of which 2 had the full settings. A potential also chose some of the relaxations' steps, but every structure here ends on DFT's own forces (at most 0.06 eV/Å, or 0.08 in the other relaxed methods). In r²SCAN+rVV10 and RPBE the lone adatom is a lower one, at another site or spin than the one that is printed, from a separate search for its diffusion in the same cell. The clusters had no such search, so that is left out of the agreement on the binding's sign.", "definitions": "A cluster is heaped if an atom sits on top of others, or stands over 1.2 Å above one and clearly further from the slab, so an upright one counts. Any other is called flat, and can be tilted, puckered or even three-dimensional. Either may be a saddle. One under which a bond of the slab has parted counts apart, as reacted. Reactions, alloying and defects weren't searched for. But for their difference, the energies are of the lower of flat and heaped, and a positive binding is a gain.", "known_errors": "This method missed our own marks against measurements. In r²SCAN+rVV10, dimers' binding on metals had a median error of 47% (0.09 eV; always guessing the measured median gives 34%), too strong in 6 of 14, with the right sign in 10 of 11 changes over 0.1 eV. Lone atoms' binding, nearly all on metals, had a median error of 26% (0.53 eV; always guessing the measured median gives 15%), too strong in 21 of 26, with the right sign in 48 of 62 changes over 0.1 eV. Whether the flat cluster of six is the lower gave the observed wetting in 50 of 59 pairs, and wrongly said 'wets' in 9 and 'does not wet' in 0, while guessing that metals alone are wetted gets 50. No nitride, silica or passivated face was among these. A search of twice the effort from another seed, on 25 random pairs of this sort, ended over 0.1 eV lower for 8 of 129 structures and as much higher for 1 (by at most 1.2 eV, or 11% of that one's binding against free atoms). It found 6 forms that the first hadn't, and missed 3. With a denser mesh (and a metal one layer thicker) or a wider sheet, the binding per atom of 12 clusters of four against free atoms moved by at most 0.09 eV (2%). Heaped less flat moved by at most 0.11 eV (10% of its mean size), but for one case whose new search missed the lowest heap, by 2.0 eV.", "doubts": ["Some of these results are doubtful; see the notes after them."], "energies_eV": {"heaped less flat, for the whole cluster (positive if flat is lower)": {"PBEsol": 0.92, "RPBE": 0.41}, "binding per atom, against lone adatoms": {"PBEsol": 0.48, "r²SCAN+rVV10": 0.43, "RPBE": 0.18}, "binding of the last atom, against a lone adatom": {"PBEsol": 0.96, "r²SCAN+rVV10": 0.85, "RPBE": 0.36}, "energy per atom over the bulk metal": {"PBEsol": 1.21, "r²SCAN+rVV10": 1.25, "RPBE": 1.09}, "binding per atom, against free atoms": {"PBEsol": 2.87, "r²SCAN+rVV10": 2.88, "RPBE": 1.95}}, "agreement_on_the_sign": {"heaped less flat, for the whole cluster (positive if flat is lower)": "all 2 methods agree"}, "changes_of_form": ["In r²SCAN+rVV10 the heaped cluster became flat.", "Of the heaped structures that PBEsol followed, 5 became flat. So the one that is given may be barely stable, or a saddle."], "structures_in_PBEsol": {"surface_cell_ang": [[12.41, 0.0], [0.0, 12.41]], "flat": {"shape": "a line", "raised_atoms": 0, "distances_between_neighbours_ang": [2.32], "each_atom's_nearest_in_the_slab_ang": ["N 1.94", "N 1.93"], "heights_over_the_clean_slab's_highest_atom_but_H_ang": [1.52, 1.52], "largest_move_of_a_slab_atom_but_H_ang": 0.17, "bader_charge_e": -0.14, "atoms'_Hirshfeld_moments_muB": [0.0, 0.0], "moment_of_the_cell_muB": 0.0, "work_function_eV": 3.79, "binding_within_the_cluster_lifted_off_and_frozen_eV": 2.37, "binding_of_that_frozen_cluster_to_the_slab_eV": 3.37, "distance_to_its_periodic_image_ang": 10.1, "atoms_from_its_middle_ang": ["Cu -0.04 1.16 0.00", "Cu 0.04 -1.16 0.00"], "nearest_slab_atoms_ang": ["N -0.04 -1.61 -1.88", "N 0.02 1.66 -1.87", "Ta -1.70 0.09 -1.85", "Ta 1.69 -0.05 -1.84", "Ta 1.66 -3.02 -1.86", "Ta -1.67 3.07 -1.87", "Ta -1.65 -3.18 -1.89", "Ta 1.64 3.23 -1.89"]}, "heaped": {"shape": "a line", "raised_atoms": 1, "distances_between_neighbours_ang": [2.2], "each_atom's_nearest_in_the_slab_ang": ["N 4.03", "N 1.85"], "heights_over_the_clean_slab's_highest_atom_but_H_ang": [3.58, 1.45], "largest_move_of_a_slab_atom_but_H_ang": 0.17, "bader_charge_e": -0.18, "atoms'_Hirshfeld_moments_muB": [0.0, 0.0], "moment_of_the_cell_muB": 0.0, "work_function_eV": 3.65, "binding_within_the_cluster_lifted_off_and_frozen_eV": 2.45, "binding_of_that_frozen_cluster_to_the_slab_eV": 2.37, "distance_to_its_periodic_image_ang": 12.2, "atoms_from_its_middle_ang": ["Cu 0.19 0.18 1.07", "Cu -0.19 -0.18 -1.07"], "nearest_slab_atoms_ang": ["N -0.35 -0.30 -2.90", "Ta 1.35 1.33 -2.88", "Ta 1.34 -1.88 -2.89", "Ta -2.00 1.38 -2.88", "Ta -2.00 -1.93 -2.88", "N 2.83 -0.28 -2.62"]}}, "lone_adatom": {"binding_against_the_free_atom_eV": {"PBEsol": 2.39, "r²SCAN+rVV10": 2.46, "RPBE": 1.77}, "in_PBEsol": {"each_atom's_nearest_in_the_slab_ang": ["N 2.64, Ta 2.65, Ta 2.66, N 2.70"], "heights_over_the_clean_slab's_highest_atom_but_H_ang": [1.79], "largest_move_of_a_slab_atom_but_H_ang": 0.13, "bader_charge_e": -0.27, "atoms'_Hirshfeld_moments_muB": [0.0], "moment_of_the_cell_muB": 0.0, "work_function_eV": 3.57}}, "free_atom's_unpaired_electrons": {"PBEsol": 1.0, "r²SCAN+rVV10": 1.0, "RPBE": 1.0}, "bulk_metal_cohesive_energy_eV": {"PBEsol": 4.08, "r²SCAN+rVV10": 4.14, "RPBE": 3.04}, "clean_slab_in_PBEsol": {"work_function_eV": 3.39}, "notes_on_the_results": {"doubts": ["The clean slab is magnetic in r²SCAN+rVV10, which may be an artefact, and the energies there include whatever of that magnetism the metal quenches."]}, "run_times": ["relaxations with a learned potential, and not DFT, 5 runs (97 to 98 atoms): 1 to 14 s each on one shared H100.", "search for a cluster's structures on the learned potential PET-MAD-S v1.6.0, 2 runs (97 to 98 atoms): 244 to 307 s each on 8 vCPUs (AMD EPYC).", "search for a cluster's structures on the learned potential PET-OMat-S v1.0.0, 2 runs (97 to 98 atoms): 133 to 427 s each on 8 vCPUs (AMD EPYC).", "PBEsol points of a first look at a cluster, in the DFT code, 10 runs (97 to 98 atoms): 106 to 178 s each on 8 vCPUs (AMD EPYC).", "PBEsol points of a first look at a cluster (first steps chosen on PET-MAD-S v1.6.0, corrected to them), in the DFT code, 2 runs (97 to 98 atoms): 137 to 171 s each on 8 vCPUs (AMD EPYC).", "PBEsol points of a first look at a cluster (first steps chosen on PET-OMat-S v1.0.0, corrected to them), in the DFT code, 10 runs (97 to 98 atoms): 121 to 213 s each on 8 vCPUs (AMD EPYC).", "PBEsol points that relax a cluster, in the DFT code, 3 runs (98 atoms): 196 to 228 s each on 8 vCPUs (AMD EPYC).", "PBEsol points that relax a cluster (first steps chosen on PET-OMat-S v1.0.0, corrected to them), in the DFT code, 3 runs (98 atoms): 409 to 658 s each on 8 vCPUs (AMD EPYC).", "PBEsol points that relax a cluster, with the search for lower states (first steps chosen on PET-OMat-S v1.0.0, corrected to them), in the DFT code, 4 runs (97 to 98 atoms): 441 to 561 s each on 32 vCPUs (AMD EPYC).", "r²SCAN+rVV10 points that relax a cluster, with the search for lower states (first steps chosen on PET-OMat-S v1.0.0, corrected to them), in the DFT code, 3 runs (97 to 98 atoms): 2,614 to 4,410 s each on 32 vCPUs (AMD EPYC).", "RPBE points that relax a cluster, with the search for lower states (first steps chosen on PET-OMat-S v1.0.0, corrected to them), in the DFT code, 3 runs (97 to 98 atoms): 641 to 2,030 s each on 32 vCPUs (AMD EPYC).", "PBEsol single points of a cluster lifted off its slab, with the search for lower states, in the DFT code, 2 runs (2 atoms): 12 to 17 s each on 8 vCPUs (AMD EPYC).", "r²SCAN+rVV10 relaxation of a clean slab (96 atoms): 7,899 s on 16 vCPUs (AMD EPYC).", "PBEsol relaxation of a clean slab, 2 runs (96 atoms): 656 to 846 s each on 16 vCPUs (AMD EPYC).", "test of whether clusters break a slab's bonds, on the learned potential PET-MAD-S v1.6.0 (100 atoms): 103 s on 4 vCPUs (AMD EPYC).", "test of whether clusters break a slab's bonds, on the learned potential PET-OMat-S v1.0.0 (100 atoms): 59 s on 4 vCPUs (AMD EPYC).", "drawing of a cluster's random starts, 14 runs (97 to 102 atoms): 1 to 3 s each on 4 vCPUs (AMD EPYC, Intel Xeon).", "PBEsol points that relax a cluster (first steps chosen on PET-MAD-S v1.6.0, corrected to them), in the DFT code (97 atoms): 197 s on 8 vCPUs (AMD EPYC).", "RPBE relaxation of a clean slab, 2 runs (96 atoms): 694 to 1,090 s each on 16 vCPUs (AMD EPYC).", "PBEsol single point of a clean slab, with the search for lower states, in the DFT code (96 atoms): 674 s on 16 vCPUs (AMD EPYC).", "PBEsol states of a free atom in the DFT code (1 atoms): 11 s on 8 vCPUs (AMD EPYC).", "PBEsol relaxation of a bulk metal in the DFT code (1 atoms): 8 s on 8 vCPUs (AMD EPYC).", "r²SCAN+rVV10 single point of a clean slab, with the search for lower states, in the DFT code (96 atoms): 1,190 s on 32 vCPUs (AMD EPYC).", "r²SCAN+rVV10 states of a free atom in the DFT code (1 atoms): 30 s on 8 vCPUs (AMD EPYC).", "r²SCAN+rVV10 relaxation of a bulk metal in the DFT code (1 atoms): 10 s on 8 vCPUs (AMD EPYC).", "RPBE single point of a clean slab, with the search for lower states, in the DFT code (96 atoms): 895 s on 16 vCPUs (AMD EPYC).", "RPBE states of a free atom in the DFT code (1 atoms): 12 s on 8 vCPUs (AMD EPYC).", "RPBE relaxation of a bulk metal in the DFT code (1 atoms): 8 s on 8 vCPUs (AMD EPYC)."]}